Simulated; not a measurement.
{"series": "Core-level shifts of the host's atoms around native defects in hexagonal La₂O₃", "what_changes": "the defect, its site and its charge", "about": "These values are gathered from the members' own records, and the series may have further members that aren't given here. A pair of members is compared in the methods that have both. The methods disagree on it if two put it in opposite orders, each by more than any stated margin, and it's otherwise too close to tell if one is within that margin. Signs are counted likewise. A percentage is null where the mean size is within the margin. Agreement between methods doesn't show that they're right.", "quantities": [{"quantity": "the O 1s shift of any O that is bonded to H, or else of the defect's own O, or else of the one whose bonds it changes most, or if our count of bonds finds none, of the one within 5.5 Å that has the largest initial-state shift, against its own site in the perfect crystal (or, if it's on none, the mean of the sites), in eV", "methods_and_checks": ["Each is a ΔSCF shift in VASP, with a whole core hole, on r²SCAN's structure in a cell of 120 sites, and is positive for a higher binding energy. A small v is a vacancy. This method missed its lab check: r²SCAN's shifts of hosts' atoms were a mean 56% off those measured for the same bonds at surfaces, at interfaces and in films, mostly too large at charged defects and too small at neutral ones, and its shifts of guests were 89% off. That of Si–H in silicon had the wrong sign, and no metal's line was checked."], "members": [{"member": "O_i(-2)", "note": "The O is part of the defect itself, on no site of O's own or sharing one, and has 6 La at 2.58 to 2.60 Å and 8 O at 2.65 to 3.07 Å.", "r²SCAN": -1.27, "HSE06": -1.3, "PBEsol": -1.15}, {"member": "O_i(0)", "note": "The O is part of the defect itself, on no site of O's own or sharing one, and has 1 O at 1.46 Å and 4 La at 2.45 to 3.14 Å. The site of O that holds O and O is of kind 1 of 2, which has 6 La at 2.73 Å in the perfect crystal.", "r²SCAN": 2.77, "HSE06": 2.87, "PBEsol": 2.63}, {"member": "O_i–O_i(-2)", "note": "The O is part of the defect itself, on no site of O's own or sharing one, and has 1 O at 1.46 Å and 4 La at 2.46 to 3.19 Å. The site of O that holds O and O is of kind 1 of 2, which has 6 La at 2.73 Å in the perfect crystal.", "r²SCAN": 2.53, "HSE06": 2.63, "PBEsol": 2.39}, {"member": "v_La(-3)", "note": "The O is on or near a site of its own, 2.5 Å from the nearest part of the defect, and has 3 La at 2.29 to 2.32 Å.", "r²SCAN": -0.71, "HSE06": -0.76, "PBEsol": -0.72}, {"member": "v_La–v_O(-1)", "note": "The O is on or near a site of its own, 2.5 Å from the nearest part of the defect, and has 3 La at 2.28 to 2.33 Å. The empty site of O is of kind 2 of 2, which has 4 La at 2.37 to 2.45 Å in the perfect crystal.", "r²SCAN": -0.51, "HSE06": -0.56, "PBEsol": -0.52}, {"member": "v_O(+2)", "note": "The O is on or near a site of its own, 2.8 Å from the nearest part of the defect, and has 6 La at 2.54 to 3.02 Å. The empty site of O is of kind 2 of 2, which has 4 La at 2.37 to 2.45 Å in the perfect crystal.", "r²SCAN": 0.32, "HSE06": 0.33, "PBEsol": 0.29}, {"member": "v_O(0)", "note": "The O is on or near a site of its own, 5.1 Å from the nearest part of the defect, and has 4 La at 2.34 to 2.44 Å. It was chosen for its initial-state shift. The empty site of O is of kind 1 of 2, which has 6 La at 2.73 Å in the perfect crystal.", "r²SCAN": 0.04, "HSE06": 0.04, "PBEsol": 0.04}], "agreement": {"margin": 0.1, "all methods": {"on_each_member's_sign": {"agree": 6, "disagree": 0, "too_close_to_tell": 1}, "on_each_pair's_order": {"agree": 21, "disagree": 0}}, "HSE06 against r²SCAN": {"on_each_member's_sign": {"agree": 6, "disagree": 0, "too_close_to_tell": 1}, "on_each_pair's_order": {"agree": 21, "disagree": 0}, "mean_difference": 0.0114, "mean_absolute_difference_as_percent_of_the_mean_size": 4.2, "mean_absolute_difference_in_changes_between_members_as_percent_of_their_mean_size": 4.1}, "PBEsol against r²SCAN": {"on_each_member's_sign": {"agree": 6, "disagree": 0, "too_close_to_tell": 1}, "on_each_pair's_order": {"agree": 21, "disagree": 0}, "mean_difference": -0.03, "mean_absolute_difference_as_percent_of_the_mean_size": 5.5, "mean_absolute_difference_in_changes_between_members_as_percent_of_their_mean_size": 5.6}}}]}